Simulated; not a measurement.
{"title": "Diffusion of Be through ZrN, as an interstitial", "series": ["Be in conducting nitrides, between the sites", "Guests in ZrN, between the sites"], "method": "Plane-wave PAW DFT in our DFT code, in a neutral periodic cell of the ideal crystal, of fixed size, at 0 K, with no zero-point energy or spin–orbit coupling. The learned potential PET-OMat-S 1.0 proposed starting structures, and gives none of the values. r²SCAN relaxed them with quicker settings: a 2×2×2 k-mesh, a smearing of 0.2 eV, coarser grids, larger cores for a host's late metals, and plane waves that fade out around 390 eV. r²SCAN's energies are single points at those structures, on a 6×6×6 mesh (interpolated from a coarser one) with that cutoff at 510 eV and a search for lower electronic and magnetic states, and are extrapolated from a smearing of 0.1 eV to none. PBEsol, RPBE and optB86b-vdW gave single points on the coarse mesh, with spin only where r²SCAN has moments and with those structures stretched to each one's own lattice, and take r²SCAN's correction for the mesh.", "search": "The potential found 8 forms and tried 27 paths between them. r²SCAN then made 9 relaxations, screened the saddles that could matter by single points, and made 1 climbing-image elastic band, from bent starts. No saddle's vibrations were calculated. The search lets the guest push out a host atom that stays near, but adds no other defect to the ideal crystal. This is diffusion through the perfect lattice, while in a real film grain boundaries are often much faster.", "definitions": "The migration barrier is the highest saddle of the lowest path found on which the guest can travel without end, over the defect's lowest form. The highest saddle over the guest's own element is the solution energy plus the barrier. The guest comes from hexagonal close-packed Be. A relaxation volume is by how much the defect would swell a free crystal, and directions are on the conventional cell's three axes.", "known_errors": "Interstitials' barriers in compounds haven't been checked against measurements. In tests, a final mesh 1.6 times as dense moved 9 barriers by 0.01 eV on average (0.4% of their size, and 0.03 eV at most), and 21 vacancies' formation energies by 0.03 eV on average (1.4% of their size, and 0.13 eV at most). Cells of twice the size moved 14 barriers by 0.09 eV on average (3.0% of their size, and 0.39 eV at most), and 12 vacancies' formation energies by 0.07 eV on average (2.3% of their size, and 0.29 eV at most). VASP in our DFT code's place moved 7 barriers by 0.01 eV on average (0.3% of their size, and 0.02 eV at most), and 4 vacancies' formation energies by 0.01 eV on average (0.3% of their size, and 0.02 eV at most). The search can miss a lower path or form. Of 53 routes that a test searched again, twice as hard and with other potentials, 4 ended with a saddle or a resting form over 0.1 eV lower, and 2 with one that much higher, by up to 23% of the barrier. ", "host": {"name": "ZrN", "structure": "rock salt", "space_group": "Fm-3m (225)", "r²SCAN lattice constants, Å": [4.586, 4.586, 4.586], "r²SCAN bulk modulus, GPa": 262, "supercell": "128 sites, at least 12.97 Å from their images", "formation energy, eV per atom": {"r²SCAN": -1.94, "PBEsol": -1.94, "RPBE": -1.54, "optB86b-vdW": -1.95}, "r²SCAN mean Bader charges, e": {"Zr": 1.98, "N": -1.98}, "r²SCAN chemical potentials, in eV from the pure elements'": {"Zr-rich (where N vacancies cost nothing)": {"Zr": -0.4, "N": -3.48}, "N-rich (where Zr vacancies cost nothing)": {"Zr": -2.62, "N": -1.26}}}, "values": {"migration barrier, eV": {"r²SCAN": 1.24, "PBEsol": 1.37, "RPBE": 1.24, "optB86b-vdW": 1.3}, "solution energy, eV": {"r²SCAN": 4.76, "PBEsol": 4.44, "RPBE": 4.42, "optB86b-vdW": 4.45}, "highest saddle over the guest's own element, eV": {"r²SCAN": 6.0, "PBEsol": 5.81, "RPBE": 5.66, "optB86b-vdW": 5.75}, "directions": "That barrier is for travel in all three dimensions.", "agreement": "r²SCAN, PBEsol, RPBE and optB86b-vdW put the migration barrier from 1.24 to 1.37 eV, a spread of 10% of r²SCAN's value."}, "rates": {"about": "Each is log₁₀ of a rate in s⁻¹, as ν exp(−E/kT) with that functional's energy. ν is 11 THz, the frequency in a sine-shaped well of the limiting hop's r²SCAN height, length and mass. That leaves out the entropy and the number of equivalent hops, which can add two or more decades, and an error of 0.1 eV is 0.75 decades at 400 °C.", "one interstitial's passages over the highest saddle": {"100 °C": {"r²SCAN": -3.7, "PBEsol": -5.5, "RPBE": -3.7, "optB86b-vdW": -4.5}, "400 °C": {"r²SCAN": 3.8, "PBEsol": 2.7, "RPBE": 3.7, "optB86b-vdW": 3.3}, "800 °C": {"r²SCAN": 7.2, "PBEsol": 6.6, "RPBE": 7.2, "optB86b-vdW": 6.9}}}, "the lowest form, in r²SCAN": {"form": "The guest lies off the sites, 1.98 Å from the nearest.", "guest's nearest atoms' distances, Å": {"N": [1.78, 1.78, 1.78, 1.78], "Zr": [2.27, 2.27, 2.28, 2.28]}, "guest's Bader charge, e": 1.65, "guest's Bader volume, Å³": 1.4, "guest's moment, μB": 0.0, "relaxation volume, Å³": 7.7, "atoms around the guest (x y z from it, Å)": "N 1.02 1.02 -1.03; N -1.03 1.02 1.02; N 1.02 -1.03 1.02; N -1.03 -1.03 -1.03; Zr 1.31 1.31 1.31; Zr -1.32 1.31 -1.32; Zr -1.32 -1.32 1.31; Zr 1.31 -1.32 -1.32"}, "the highest saddle, in r²SCAN": {"on a hop in which": "the guest moves 2.29 Å", "guest's nearest atoms' distances, Å": {"N": [1.56, 1.56]}, "guest's Bader charge, e": 1.52, "guest's Bader volume, Å³": 1.9, "guest's moment, μB": 0.0, "relaxation volume, Å³": 10.4, "atoms around the guest (x y z from it, Å)": "N -1.10 0.00 1.10; N 1.10 0.00 -1.11; Zr 1.47 0.00 1.47; Zr -1.47 0.00 -1.48; Zr -1.13 2.29 1.13; Zr -1.14 -2.29 1.13; Zr 1.14 2.29 -1.13; Zr 1.13 -2.29 -1.14; N 1.18 2.28 1.18; N -1.18 -2.28 -1.18; N 1.18 -2.29 1.18; N -1.18 2.29 -1.18"}, "path": {"about": "Energies here are r²SCAN's with the quicker settings, over form A, which is the lowest with the final ones. These hops can be repeated without end, and each round advances the guest by 2.29 Å along [1 0 0] on average.", "forms": {"A": {"energy, eV": 0.0, "form": "The guest lies off the sites, 1.98 Å from the nearest."}}, "hops": [{"from": "A", "to": "A", "in which": "the guest moves 2.29 Å"}]}, "run_times": ["r²SCAN relaxation of the perfect supercell, in our DFT code (128 atoms): 57 s on 16 vCPUs (AMD EPYC).", "r²SCAN single points at the full cutoff, on the fine mesh with a search for lower electronic states, and on the coarse mesh, in our DFT code (128 atoms): 1,172 s on 16 vCPUs (Intel Xeon).", "single points in PBEsol, RPBE, optB86b-vdW, in our DFT code (128 atoms): 121 s on 8 vCPUs (AMD EPYC).", "relaxations of a reference crystal or molecule in each functional, in our DFT code, 8 runs (2 atoms): 6 to 15 s each on 8 vCPUs (AMD EPYC).", "a search for forms and paths with the learned potential PET-OMat-S 1.0, which only proposes structures (129 atoms): 498 s on 8 vCPUs (AMD EPYC).", "a stretch of the search for the lowest path, which is many r²SCAN relaxations and elastic bands, in our DFT code (129 atoms): 53 s on one H100.", "r²SCAN single points at the full cutoff, on the fine mesh with a search for lower electronic states, and on the coarse mesh, in our DFT code, 2 runs (129 atoms): 35 to 44 s each on one H100.", "single points in PBEsol, RPBE, optB86b-vdW, in our DFT code (129 atoms): 23 s on one H100."]}